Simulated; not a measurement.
{"series": "Diffusion of Pt along interfaces of Rh (fcc)", "what_changes": "the liner or cap", "about": "These values are gathered from the members' own records, and the series may have further members that aren't given here. A pair of members is compared in the methods that have both. The methods disagree on it if two put it in opposite orders, each by more than any stated margin, and it's otherwise too close to tell if one is within that margin. Signs are counted likewise. A percentage is null where the mean size is within the margin. Agreement between methods doesn't show that they're right.", "quantities": [{"quantity": "activation energy in the easiest direction, in eV", "methods_and_checks": ["r²SCAN forms and saddles in the DFT code, from a learned potential's search, with the other methods as single points on those structures, scaled to their own lattices. They're at 0 K, with one defect in a small periodic cell. Each activation energy counts from the lowest state in its own cell, so an interface that binds the mover can have a higher one than the crystal and still carry more. H, B, C, N and O were made to travel only as interstitials. Guests weren't tried inside the liner or cap. This sort missed its lab check, of activation energies along wires' interfaces. Differences between liners or caps were off by 0.39 eV, or 128% of their measured size. Real liners and caps are often amorphous, and ours are crystals."], "members": [{"member": "coincidence interface of Rh(111) with Al-terminated α-Al2O3(0001)", "r²SCAN": 2.64, "PBEsol": 2.75, "RPBE": 2.33}, {"member": "coincidence interface of Rh(111) with O-terminated α-quartz SiO2(0001)", "r²SCAN": 2.55, "PBEsol": 2.97, "RPBE": 2.64}, {"member": "coincidence interface of Rh(111) with Ti-terminated TiN(111)", "note": "For Pt in place of Rh, with one Rh vacancy, at the interface: the host can rebuild around it into a structure that is 0.72 eV lower in r²SCAN, at the relaxations' settings. That was set aside, so its forms here are only metastable, and a route through rebuilt ones might have a lower top.", "r²SCAN": 3.24, "PBEsol": 3.57, "RPBE": 3.04}, {"member": "coincidence interface of Rh(111) with β-Si3N4(0001)", "r²SCAN": 2.86, "PBEsol": 3.14, "RPBE": 2.63}], "agreement": {"margin": 0.05, "all methods": {"on_each_member's_sign": {"agree": 4, "disagree": 0}, "on_each_pair's_order": {"agree": 4, "disagree": 1, "too_close_to_tell": 1}}, "PBEsol against r²SCAN": {"on_each_member's_sign": {"agree": 4, "disagree": 0}, "on_each_pair's_order": {"agree": 5, "disagree": 1}, "mean_difference": 0.285, "mean_absolute_difference_as_percent_of_the_mean_size": 10.1, "mean_absolute_difference_in_changes_between_members_as_percent_of_their_mean_size": 42.8}, "RPBE against r²SCAN": {"on_each_member's_sign": {"agree": 4, "disagree": 0}, "on_each_pair's_order": {"agree": 4, "disagree": 1, "too_close_to_tell": 1}, "mean_difference": -0.162, "mean_absolute_difference_as_percent_of_the_mean_size": 7.4, "mean_absolute_difference_in_changes_between_members_as_percent_of_their_mean_size": 53.7}}}, {"quantity": "segregation energy of the lowest state, in eV (negative where it's bound)", "methods_and_checks": ["r²SCAN forms and saddles in the DFT code, from a learned potential's search, with the other methods as single points on those structures, scaled to their own lattices. They're at 0 K, with one defect in a small periodic cell. Each activation energy counts from the lowest state in its own cell, so an interface that binds the mover can have a higher one than the crystal and still carry more. H, B, C, N and O were made to travel only as interstitials. Guests weren't tried inside the liner or cap. This sort missed its lab check, of activation energies along wires' interfaces. Differences between liners or caps were off by 0.39 eV, or 128% of their measured size. Real liners and caps are often amorphous, and ours are crystals."], "members": [{"member": "coincidence interface of Rh(111) with Al-terminated α-Al2O3(0001)", "r²SCAN": 0.02, "PBEsol": 0.02, "RPBE": -0.02}, {"member": "coincidence interface of Rh(111) with O-terminated α-quartz SiO2(0001)", "r²SCAN": -0.14, "PBEsol": -0.44, "RPBE": -0.63}, {"member": "coincidence interface of Rh(111) with Ti-terminated TiN(111)", "note": "For Pt in place of Rh, with one Rh vacancy, at the interface: the host can rebuild around it into a structure that is 0.72 eV lower in r²SCAN, at the relaxations' settings. That was set aside, so its forms here are only metastable, and a route through rebuilt ones might have a lower top.", "r²SCAN": -0.32, "PBEsol": -0.33, "RPBE": -0.31}, {"member": "coincidence interface of Rh(111) with β-Si3N4(0001)", "r²SCAN": -0.25, "PBEsol": -0.19, "RPBE": -0.23}], "agreement": {"margin": 0.05, "all methods": {"on_each_member's_sign": {"agree": 3, "disagree": 0, "too_close_to_tell": 1}, "on_each_pair's_order": {"agree": 4, "disagree": 2}}, "PBEsol against r²SCAN": {"on_each_member's_sign": {"agree": 3, "disagree": 0, "too_close_to_tell": 1}, "on_each_pair's_order": {"agree": 4, "disagree": 2}, "mean_difference": -0.0625, "mean_absolute_difference_as_percent_of_the_mean_size": 50.7, "mean_absolute_difference_in_changes_between_members_as_percent_of_their_mean_size": 96.5}, "RPBE against r²SCAN": {"on_each_member's_sign": {"agree": 3, "disagree": 0, "too_close_to_tell": 1}, "on_each_pair's_order": {"agree": 4, "disagree": 2}, "mean_difference": -0.125, "mean_absolute_difference_as_percent_of_the_mean_size": 76.7, "mean_absolute_difference_in_changes_between_members_as_percent_of_their_mean_size": 139.8}}}, {"quantity": "activation energy in the easiest direction less the perfect crystal's, in eV", "methods_and_checks": ["r²SCAN forms and saddles in the DFT code, from a learned potential's search, with the other methods as single points on those structures, scaled to their own lattices. They're at 0 K, with one defect in a small periodic cell. Each activation energy counts from the lowest state in its own cell, so an interface that binds the mover can have a higher one than the crystal and still carry more. H, B, C, N and O were made to travel only as interstitials. Guests weren't tried inside the liner or cap. This sort missed its lab check, of activation energies along wires' interfaces. Differences between liners or caps were off by 0.39 eV, or 128% of their measured size. Real liners and caps are often amorphous, and ours are crystals."], "members": [{"member": "coincidence interface of Rh(111) with Al-terminated α-Al2O3(0001)", "r²SCAN": -0.97, "PBEsol": -1.23, "RPBE": -1.02}, {"member": "coincidence interface of Rh(111) with O-terminated α-quartz SiO2(0001)", "r²SCAN": -1.05, "PBEsol": -1.01, "RPBE": -0.71}, {"member": "coincidence interface of Rh(111) with Ti-terminated TiN(111)", "note": "For Pt in place of Rh, with one Rh vacancy, at the interface: the host can rebuild around it into a structure that is 0.72 eV lower in r²SCAN, at the relaxations' settings. That was set aside, so its forms here are only metastable, and a route through rebuilt ones might have a lower top.", "r²SCAN": -0.36, "PBEsol": -0.41, "RPBE": -0.32}, {"member": "coincidence interface of Rh(111) with β-Si3N4(0001)", "r²SCAN": -0.75, "PBEsol": -0.84, "RPBE": -0.73}], "agreement": {"margin": 0.05, "all methods": {"on_each_member's_sign": {"agree": 4, "disagree": 0}, "on_each_pair's_order": {"agree": 4, "disagree": 1, "too_close_to_tell": 1}}, "PBEsol against r²SCAN": {"on_each_member's_sign": {"agree": 4, "disagree": 0}, "on_each_pair's_order": {"agree": 5, "disagree": 1}, "mean_difference": -0.09, "mean_absolute_difference_as_percent_of_the_mean_size": 14.1, "mean_absolute_difference_in_changes_between_members_as_percent_of_their_mean_size": 41.0}, "RPBE against r²SCAN": {"on_each_member's_sign": {"agree": 4, "disagree": 0}, "on_each_pair's_order": {"agree": 4, "disagree": 1, "too_close_to_tell": 1}, "mean_difference": 0.0875, "mean_absolute_difference_as_percent_of_the_mean_size": 14.4, "mean_absolute_difference_in_changes_between_members_as_percent_of_their_mean_size": 52.0}}}, {"quantity": "activation energy of that mover's dilute flux in the easiest direction less the perfect crystal's, in eV (with the segregation energy counted)", "methods_and_checks": ["r²SCAN forms and saddles in the DFT code, from a learned potential's search, with the other methods as single points on those structures, scaled to their own lattices. They're at 0 K, with one defect in a small periodic cell. Each activation energy counts from the lowest state in its own cell, so an interface that binds the mover can have a higher one than the crystal and still carry more. H, B, C, N and O were made to travel only as interstitials. Guests weren't tried inside the liner or cap. This sort missed its lab check, of activation energies along wires' interfaces. Differences between liners or caps were off by 0.39 eV, or 128% of their measured size. Real liners and caps are often amorphous, and ours are crystals."], "members": [{"member": "coincidence interface of Rh(111) with Al-terminated α-Al2O3(0001)", "r²SCAN": -0.95, "PBEsol": -1.21, "RPBE": -1.04}, {"member": "coincidence interface of Rh(111) with O-terminated α-quartz SiO2(0001)", "r²SCAN": -1.19, "PBEsol": -1.45, "RPBE": -1.34}, {"member": "coincidence interface of Rh(111) with Ti-terminated TiN(111)", "note": "For Pt in place of Rh, with one Rh vacancy, at the interface: the host can rebuild around it into a structure that is 0.72 eV lower in r²SCAN, at the relaxations' settings. That was set aside, so its forms here are only metastable, and a route through rebuilt ones might have a lower top.", "r²SCAN": -0.68, "PBEsol": -0.74, "RPBE": -0.63}, {"member": "coincidence interface of Rh(111) with β-Si3N4(0001)", "r²SCAN": -1.0, "PBEsol": -1.03, "RPBE": -0.96}], "agreement": {"margin": 0.05, "all methods": {"on_each_member's_sign": {"agree": 4, "disagree": 0}, "on_each_pair's_order": {"agree": 5, "disagree": 0, "too_close_to_tell": 1}}, "PBEsol against r²SCAN": {"on_each_member's_sign": {"agree": 4, "disagree": 0}, "on_each_pair's_order": {"agree": 5, "disagree": 0, "too_close_to_tell": 1}, "mean_difference": -0.152, "mean_absolute_difference_as_percent_of_the_mean_size": 16.0, "mean_absolute_difference_in_changes_between_members_as_percent_of_their_mean_size": 56.3}, "RPBE against r²SCAN": {"on_each_member's_sign": {"agree": 4, "disagree": 0}, "on_each_pair's_order": {"agree": 5, "disagree": 0, "too_close_to_tell": 1}, "mean_difference": -0.0375, "mean_absolute_difference_as_percent_of_the_mean_size": 8.6, "mean_absolute_difference_in_changes_between_members_as_percent_of_their_mean_size": 46.2}}}]}